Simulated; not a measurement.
{"formula": "MgGa2As2", "space_group": "P2/m", "property": "Bader charges", "method": {"name": "r²SCAN, with Bader's analysis of the density", "program": "our DFT code", "known_error": "In our tests on over 100 crystals, our DFT code's and VASP's mean charges of an element differed by 0.01 e in the median, and by about 0.3 e at most, in perchlorates, where our DFT code's match a calculation with all the electrons."}, "notes": ["A Bader charge is not an oxidation state: in a salt it's usually smaller, and in an alloy it also counts how the atoms share the space.", "Our own script averages the atoms' charges, and gives any maximum of the density on a bond between two like atoms of a non-metal or metalloid to those atoms.", "Electrons between the atoms, as in an electride, count as an atom's unless the density has a maximum there."], "values": {"mean_charges_e": {"Mg": 1.64, "Ga": 0.54, "As": -1.35}, "mean_basin_volumes_Å3": {"Mg": 6.9, "Ga": 17.7, "As": 31.2}}, "structure": {"cell": {"a": 9.126, "b": 3.876, "c": 11.912, "beta": 95.39}, "sites": [["Mg", "1a", 0, 0, 0], ["Mg", "1g", 0.5, 0, 0.5], ["Mg", "2n", 0.2015, 0.5, 0.2781], ["Ga", "2m", 0.1128, 0, 0.561], ["Ga", "2m", 0.394, 0, 0.0565], ["Ga", "2n", 0.1852, 0.5, 0.8236], ["Ga", "2n", 0.3982, 0.5, 0.7154], ["As", "2m", 0.0253, 0, 0.756], ["As", "2m", 0.4295, 0, 0.2668], ["As", "2n", 0.2199, 0.5, 0.0334], ["As", "2n", 0.2715, 0.5, 0.5163]], "relaxed_in": "r²SCAN", "starting_structure": "a guess, made by putting other elements into another crystal's structure, and relaxing or resizing it with learned potentials"}, "ground_state": {"method": "r²SCAN", "program": "our DFT code", "energy_above_hull_meV_per_atom": 105, "magnetic_order": "none"}, "notes_on_the_results": {"notes": ["The remaining notes are on the crystal's structure and ground state.", "Another structure of this formula, one built by analogy with a form of CaGa₂As₂, in space group R-3m, lies 24 meV per atom below the crystal."]}, "run_times": {"this_property": ["Our DFT code, r²SCAN single point with Bader charges (20 atoms, 216 k-points): 23 s on 16 vCPUs (AMD EPYC)."]}}